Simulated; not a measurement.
{"series": "Wet etching by ClO⁻, as an oxidant, with 3 further water molecules: Si–H, with OH or SiH₃ on the centre", "what_changes": "the number of SiH₃ groups on the centre", "about": "These values are gathered from the members' own records, and the series may have further members that aren't given here. A pair of members is compared in the methods that have both. The methods disagree on it if two put it in opposite orders, each by more than any stated margin, and it's otherwise too close to tell if one is within that margin. Signs are counted likewise. A percentage is null where the mean size is within the margin. Agreement between methods doesn't show that they're right.", "quantities": [{"quantity": "the free-energy barrier at 25 °C, in kJ/mol, as the largest rise from the separate reactants, their complex or an intermediate", "methods_and_checks": ["Each cluster is a free molecule, whose name gives the bond that breaks after a dash, or as atoms 1 and 2 of its SMILES, and one step's rate isn't a film's etch rate. The functionals' values are def2-TZVPD single points by PySCF 2.15.1, in SMD water unless another continuum is named, on B3LYP-D4's structures, which a learned potential proposed, and with B3LYP-D4's vibrations. Any CCSD(T) is Psi4 1.11's DLPNO, with MP2's correction to the basis limit and ωB97M-V's solvation. The separate reactants are the cluster alone, and the etchant with its waters, each at 1 mol/L but for water, which is pure. Every method's barrier is along the path whose top is the lowest found by ωB97M-V, though it may start from a minimum beside that path, and every method's highest free energy is on that same path, which needn't be the lowest by the other methods. These calculations missed their check against measurements. ωB97M-V's barriers are 13 kJ/mol (17%) off on average for molecules in water, and order 49 of 53 clearly different pairs rightly, but its differences are about as far off as the measured ones are large. Against films' etch rates it's 27 kJ/mol (30%) off for Si, Ge and their compounds, and 44 (54%) too low for metals' oxides. It orders only 24 of 35 clear pairs of films rightly, and wrongly makes nitride faster than silica in dilute HF, and Ge slower than Si in H₂O₂.", "The products' complex is the lowest oxidised form that was found, which may lie further steps beyond the last saddle.", "The search sought only the transfer of the oxidant's O, and not of its Cl, which may be much faster."], "members": [{"member": "Si(OH)₃–H", "note": "Oxidation in several steps.", "ωB97M-V": 72.5, "PBE0-D3(BJ)": 57.2, "r²SCAN-D4": 30.8, "LC-ωPBE-D3(BJ)": 96.0, "CCSD(T)": 70.3, "ωB97M-V in C-PCM": 67.7}, {"member": "Si(SiH₃)(OH)₂–H", "note": "Oxidation in several steps.", "ωB97M-V": 67.0, "PBE0-D3(BJ)": 53.7, "r²SCAN-D4": 26.8, "LC-ωPBE-D3(BJ)": 89.3, "CCSD(T)": 63.2, "ωB97M-V in C-PCM": 61.3}, {"member": "Si(SiH₃)₂(OH)–H", "note": "Oxidation in several steps.", "ωB97M-V": 70.9, "PBE0-D3(BJ)": 54.8, "r²SCAN-D4": 32.4, "LC-ωPBE-D3(BJ)": 95.5, "CCSD(T)": 65.6, "ωB97M-V in C-PCM": 65.9}, {"member": "Si(SiH₃)₃–H", "note": "Oxidation in several steps.", "ωB97M-V": 98.1, "PBE0-D3(BJ)": 78.4, "LC-ωPBE-D3(BJ)": 124.6, "CCSD(T)": 92.5, "ωB97M-V in C-PCM": 96.7}]}, {"quantity": "the path's highest free energy above the separate reactants at 25 °C, in kJ/mol", "methods_and_checks": ["Each cluster is a free molecule, whose name gives the bond that breaks after a dash, or as atoms 1 and 2 of its SMILES, and one step's rate isn't a film's etch rate. The functionals' values are def2-TZVPD single points by PySCF 2.15.1, in SMD water unless another continuum is named, on B3LYP-D4's structures, which a learned potential proposed, and with B3LYP-D4's vibrations. Any CCSD(T) is Psi4 1.11's DLPNO, with MP2's correction to the basis limit and ωB97M-V's solvation. The separate reactants are the cluster alone, and the etchant with its waters, each at 1 mol/L but for water, which is pure. Every method's barrier is along the path whose top is the lowest found by ωB97M-V, though it may start from a minimum beside that path, and every method's highest free energy is on that same path, which needn't be the lowest by the other methods. These calculations missed their check against measurements. ωB97M-V's barriers are 13 kJ/mol (17%) off on average for molecules in water, and order 49 of 53 clearly different pairs rightly, but its differences are about as far off as the measured ones are large. Against films' etch rates it's 27 kJ/mol (30%) off for Si, Ge and their compounds, and 44 (54%) too low for metals' oxides. It orders only 24 of 35 clear pairs of films rightly, and wrongly makes nitride faster than silica in dilute HF, and Ge slower than Si in H₂O₂.", "The products' complex is the lowest oxidised form that was found, which may lie further steps beyond the last saddle.", "The search sought only the transfer of the oxidant's O, and not of its Cl, which may be much faster."], "members": [{"member": "Si(OH)₃–H", "ωB97M-V": 72.5, "PBE0-D3(BJ)": 57.2, "r²SCAN-D4": 29.6, "LC-ωPBE-D3(BJ)": 96.0, "CCSD(T)": 70.3, "ωB97M-V in C-PCM": 67.7}, {"member": "Si(SiH₃)(OH)₂–H", "ωB97M-V": 67.0, "PBE0-D3(BJ)": 53.7, "r²SCAN-D4": 26.8, "LC-ωPBE-D3(BJ)": 89.3, "CCSD(T)": 63.2, "ωB97M-V in C-PCM": 61.3}, {"member": "Si(SiH₃)₂(OH)–H", "ωB97M-V": 70.9, "PBE0-D3(BJ)": 54.8, "r²SCAN-D4": 32.4, "LC-ωPBE-D3(BJ)": 95.5, "CCSD(T)": 65.6, "ωB97M-V in C-PCM": 65.9}, {"member": "Si(SiH₃)₃–H", "ωB97M-V": 98.1, "PBE0-D3(BJ)": 78.4, "LC-ωPBE-D3(BJ)": 124.6, "CCSD(T)": 92.5, "ωB97M-V in C-PCM": 96.7}]}]}